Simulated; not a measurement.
{"material": "amorphous As₄₉Ge₈Se₄₃", "family": "chalcogenide glasses", "design": {"Ge": 8, "As": 49, "Sb": 0, "Si": 0, "Ga": 0, "chalcogens": {"Se": 100}}, "nominal_atomic_percent": {"As": 49, "Ge": 8, "Se": 43.0}, "method": "One small cell of this glass, which a learned potential quenched from the melt. r²SCAN-D3 in the DFT code relaxed the atoms without spin, in a cell whose volume the potential had set, and HSE06 was run on the result. A gap lies between a cell's highest filled and lowest empty levels at Γ. The gap without tail states leaves about four orbitals per hundred atoms out of each band. The formation energy is from the elements' crystals, with no correction. The quench is many orders of magnitude faster than any real melt's, and the glass has no hydrogen or pores, so a deposited film may be denser or lighter. This composition may crystallise or unmix when it is really melted. In tests r²SCAN-D3 lowered the potential's resting cells by 20 to 75 meV/atom, so the potential's structures are approximate.", "check_against_measurements": "None of these values has been checked against measurements.", "atoms_in_the_cell": {"As": 40, "Ge": 6, "Se": 35}, "shows_crystalline_order": false, "formation_energy_ev_per_atom": -0.022, "r2scan_gap_ev": 0.828, "r2scan_gap_without_tail_states_ev": 1.755, "hse06_gap_ev": 1.131, "hse06_gap_without_tail_states_ev": 2.241, "relaxation": {"converged": true, "steps": 13, "energy_change_ev": -1.629, "largest_force_left_ev_per_angstrom": 0.046}, "structure_from_the_learned_potential": {"cubic_cell_side_angstrom": 13.386, "positions_angstrom": {"As": [[1.985, 7.221, 1.151], [11.236, 3.936, 10.385], [5.174, 9.571, 4.523], [10.477, 4.313, 7.826], [8.652, 8.372, 1.934], [2.235, 9.599, 6.444], [5.316, 0.37, 3.413], [7.793, 0.633, 0.923], [12.037, 5.117, 6.056], [7.618, 7.1, 0.064], [12.971, 12.567, 7.256], [12.285, 9.226, 6.841], [10.125, 5.639, 3.262], [9.986, 1.774, 1.515], [7.18, 10.403, 1.804], [2.915, 3.054, 4.836], [3.633, 7.78, 12.736], [10.83, 11.924, 8.409], [7.439, 12.5, 8.421], [8.594, 5.428, 6.531], [9.36, 5.294, 13.269], [13.16, 0.709, 9.214], [9.187, 8.697, 8.132], [10.668, 0.838, 9.363], [7.224, 1.224, 4.803], [9.925, 1.964, 7.263], [1.158, 5.576, 12.847], [5.855, 10.679, 7.888], [8.0, 3.785, 11.825], [12.028, 12.241, 13.332], [0.459, 2.738, 7.944], [6.156, 1.07, 7.051], [10.325, 6.844, 5.433], [6.203, 9.186, 9.939], [4.658, 2.779, 3.047], [2.37, 11.534, 3.628], [0.606, 10.458, 8.154], [6.496, 2.534, 13.341], [6.157, 1.14, 11.293], [4.977, 9.265, 2.045]], "Ge": [[4.252, 6.438, 6.228], [4.215, 2.799, 6.909], [12.26, 12.294, 2.427], [4.708, 5.591, 12.977], [12.049, 8.675, 1.783], [3.843, 11.801, 10.906]], "Se": [[11.52, 1.192, 13.153], [12.233, 6.37, 2.347], [10.639, 6.078, 11.361], [6.632, 3.492, 4.237], [0.109, 4.38, 9.716], [6.122, 5.163, 11.083], [0.901, 13.37, 3.075], [7.243, 10.796, 4.18], [0.616, 7.969, 5.707], [11.93, 10.233, 3.575], [2.692, 2.03, 8.573], [2.182, 6.848, 11.072], [10.428, 0.189, 3.29], [10.237, 9.172, 0.325], [8.003, 13.124, 12.099], [9.102, 12.076, 6.722], [3.796, 12.959, 5.081], [3.967, 12.003, 8.548], [2.676, 5.447, 4.713], [5.55, 10.473, 11.848], [3.999, 0.447, 12.113], [5.108, 4.818, 7.732], [8.547, 9.627, 10.254], [0.906, 12.81, 12.686], [7.74, 2.503, 8.179], [3.435, 8.03, 7.84], [1.652, 10.997, 11.399], [6.092, 7.395, 5.008], [11.112, 3.702, 4.357], [0.612, 9.075, 0.508], [3.713, 11.267, 1.593], [11.44, 7.888, 8.676], [6.139, 5.815, 1.474], [2.971, 3.999, 13.262], [7.881, 6.701, 8.432]]}}, "structure_relaxed_by_dft": {"cubic_cell_side_angstrom": 13.386, "positions_angstrom": {"As": [[1.705, 7.456, 0.864], [10.985, 4.023, 10.322], [5.237, 9.694, 4.786], [10.603, 4.162, 7.759], [8.379, 8.503, 1.826], [2.158, 9.451, 6.318], [5.21, 0.404, 3.389], [7.88, 1.012, 1.059], [12.215, 5.147, 6.114], [7.408, 7.294, 13.285], [13.07, 12.483, 7.439], [12.183, 9.27, 6.918], [10.046, 5.668, 3.424], [10.115, 1.931, 1.684], [6.837, 10.474, 1.885], [2.899, 3.411, 4.54], [3.409, 7.735, 12.465], [11.013, 11.836, 8.695], [7.572, 12.335, 8.476], [8.65, 5.182, 6.645], [9.1, 5.468, 13.169], [13.31, 0.588, 9.435], [9.22, 8.367, 8.184], [10.823, 0.809, 9.521], [7.194, 0.821, 4.858], [10.196, 1.754, 7.285], [1.006, 5.425, 12.949], [5.952, 10.585, 7.863], [7.777, 4.091, 11.585], [12.216, 12.603, 13.094], [0.411, 2.566, 8.09], [6.34, 0.814, 7.271], [10.366, 6.781, 5.632], [6.122, 9.029, 9.865], [4.862, 2.909, 3.077], [2.125, 11.698, 3.789], [0.671, 10.308, 8.16], [6.539, 2.677, 13.173], [6.524, 0.98, 11.334], [4.734, 9.23, 2.34]], "Ge": [[4.374, 6.48, 6.155], [4.158, 2.714, 6.575], [12.31, 12.387, 2.19], [4.514, 5.622, 13.098], [11.888, 8.806, 1.502], [3.912, 11.914, 10.836]], "Se": [[11.708, 1.592, 13.315], [12.017, 6.574, 2.31], [10.784, 6.114, 11.485], [6.966, 3.171, 4.256], [13.358, 4.089, 9.997], [5.659, 5.08, 11.033], [0.856, 0.191, 2.966], [7.253, 10.912, 4.256], [0.365, 8.011, 5.578], [12.467, 10.284, 3.288], [2.682, 2.206, 8.525], [1.998, 6.448, 10.976], [10.369, 13.376, 3.107], [9.964, 9.62, 0.4], [8.175, 13.03, 12.51], [9.355, 11.853, 6.935], [3.659, 13.128, 5.081], [4.005, 11.865, 8.437], [2.918, 5.796, 4.39], [5.684, 10.558, 11.655], [4.289, 0.479, 12.102], [5.164, 4.737, 7.457], [8.492, 9.352, 10.264], [1.229, 12.807, 13.08], [7.99, 2.312, 8.155], [3.328, 7.923, 7.781], [1.666, 11.261, 11.302], [6.296, 7.575, 5.164], [11.339, 3.806, 4.256], [0.059, 8.829, 13.128], [3.289, 11.087, 1.757], [11.518, 7.864, 8.784], [6.187, 5.838, 1.395], [2.83, 4.055, 0.33], [7.955, 6.397, 8.596]]}}, "run_times": ["a learned potential's quench at 0.5 K/ps in LAMMPS, 4 melts to a run, 4 runs (400 atoms): 4,697 to 4,835 s each on 4 vCPUs (Intel Xeon).", "a learned potential's quench of 6 small cells in LAMMPS (81 atoms): 305 s on 4 vCPUs (AMD EPYC).", "r²SCAN-D3 relaxation, 6 runs (78 to 82 atoms): 130 to 487 s each on 16 vCPUs (AMD EPYC, Intel Xeon).", "r²SCAN-D3 single point, 6 runs (78 to 82 atoms): 12 to 22 s each on 16 vCPUs (AMD EPYC, Intel Xeon).", "HSE06 single point, 6 runs (78 to 82 atoms): 40 to 50 s each on 16 vCPUs (AMD EPYC)."]}